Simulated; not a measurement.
{"material": "R-3m SnSb₂Te₄(0001) on R-3m GeSb₂Te₄(0001)", "family": "junctions of semiconductors and insulators", "design": {"substrate": "GeSb2Te4", "film": "SnSb2Te4", "fit": 1}, "method": "One abrupt interface between two stoichiometric slabs in vacuum, at 0 K, with the film strained to the substrate. Indices are on the axes of each space group's standard setting. Each crystal was relaxed beforehand in r²SCAN+rVV10 in VASP. The learned potential PET-MAD ranked its faces and endings, and with D3 chose the arrangement, and but for magnetic metals and some other magnets set the film's thinning and inner displacements and each slab's far face, which DFT holds as they are. r²SCAN+rVV10 in our DFT code (PAW, 480 eV, dipole correction) relaxed up to 6 Å on each side of the interface, and the same atoms of each slab alone, for up to three pairs of endings. The values are those of the pair with the highest work of separation less the cost of its two cuts, which is the potential's less what the bare slabs gain in DFT. Band edges are those of the unstrained bulk crystals in HSE06, plus any spin–orbit shift, lined up by the atoms' potentials in each slab's middle, and followed to the interface along any field there. The spin–orbit shifts of GeSb₂Te₄ and SnSb₂Te₄ are HSE06's own, on that build. They're how far the whole zone's edges move, against the mean potential, when the coupling is turned on.", "check_against_measurements": {"summary": "The valence offsets were compared with published measurements on 103 pairs, whatever face was measured, and the conduction offsets on 40, many of them derived from measured gaps. They were 0.91 and 0.93 eV off (root mean square). Half of the valence offsets were within 0.38 eV, but 19 missed by over 1 eV, and the worst by 3.9 eV. Sorted afterwards, those with a face that is said to be made neutral by a partly filled plane, or with a warning of a field, did no better than predicting no change, and those with a gap of over 6 eV were about 1.2 eV off. The work and the dipole are unchecked. About a fifth of the library was added after this comparison: most of its magnets, ordered alloys and semimetals, every crystal of over 24 atoms, and those with Pr, Nd or a noble gas.", "properties": {"valence offset": {"bar": "missed, with a mean error in a change of 0.92 eV, against a bar of 0.35 and 1.76 for predicting no change", "least_change_taken_as_resolved": "0.95 eV"}, "conduction offset": {"bar": "missed, with a mean error in a change of 0.70 eV, against a bar of 0.35 and 1.42 for predicting no change", "least_change_taken_as_resolved": "0.95 eV"}}}, "known_limit": "Our DFT code often warns that a k-mesh, which is shifted off Γ, lacks the crystal's symmetry. For 107 bulk crystals with that warning, the HSE06 gaps were within 0.1 eV of VASP's. Its effect on the slabs is untested.", "warnings": ["GeSb₂Te₄ is a small ordered cell, which stands for a crystal whose mixed atoms are usually disordered. Its gap and band edges may differ from a random one's by a few tenths of an eV.", "Nothing tests how far the two crystals would react in time, or whether this interface could be grown. Other faces, endings or oxygen contents can give very different values."], "caution": "Some of these results are doubtful; see the notes after them.", "substrate": {"formula": "GeSb2Te4", "space_group": "R-3m", "lattice_lengths_A": [4.26, 4.26, 41.25], "face": "(0001)", "cells_in_the_ending": 1, "outer_planes_before_relaxing": "Te, Sb at 1.7 Å", "on_the_relaxed_bare_face": "each element's outermost atom lies at a depth of 0.0 Å for Te, 1.7 Å for Sb and 5.4 Å for Ge", "hse06_gap_eV": 0.12, "r2scan_rvv10_gap_without_spin_orbit_coupling_eV": 0.31, "spin_orbit_coupling_included": true, "bare_ionisation_energy_eV": 4.6, "bare_electron_affinity_eV": 4.47}, "film": {"formula": "SnSb2Te4", "space_group": "R-3m", "lattice_lengths_A": [4.333, 4.333, 42.31], "face": "(0001)", "cells_in_the_ending": 1, "outer_planes_before_relaxing": "Te, Sb at 1.7 Å", "on_the_relaxed_bare_face": "each element's outermost atom lies at a depth of 0.0 Å for Te, 1.7 Å for Sb and 5.6 Å for Sn", "note": "The lattice lengths are the unstrained crystal's, and the bare levels the strained film's.", "hse06_gap_eV": 0.19, "r2scan_rvv10_gap_without_spin_orbit_coupling_eV": 0.43, "spin_orbit_coupling_included": true, "bare_ionisation_energy_eV": 4.69, "bare_electron_affinity_eV": 4.49}, "fit": "1 cell of SnSb₂Te₄(0001) on 1 of GeSb₂Te₄(0001), with [2-1-10] along [1-210], in 15.7 Å² and 28 atoms; the film is strained by −1.7% and −1.7% in the plane and +2.1% along its normal", "values": {"valence_offset_eV": -0.1, "conduction_offset_eV": -0.03, "work_of_separation_J_per_m2": 0.34, "shortest_distance_across_A": 3.89, "interface_dipole_eV": -0.01, "alignment": "between types I and II, as the two conduction edges are nearly level"}, "standard_errors": {}, "definitions": {"valence_offset_eV": "The film's valence edge less the substrate's.", "conduction_offset_eV": "The film's conduction edge less the substrate's.", "work_of_separation_J_per_m2": "The energy to part the interface into two relaxed slabs, with the film still strained.", "shortest_distance_across_A": "The shortest distance between an atom of the substrate and one of the film.", "interface_dipole_eV": "How far joining raises the film's levels against the substrate's, from where a common vacuum level puts them."}, "search": ["the learned potential PET-MAD, with D3's dispersion, relaxed 32 placings, and has a work of separation of 0.33 J/m² for this one", "GeSb₂Te₄ ends, before relaxing and in one cell of its face, in Te, Sb at 1.7 Å", "SnSb₂Te₄ ends, before relaxing and in one cell of its face, in Te, Sb at 1.7 Å"], "other_endings": [], "bonding": "shortest distance across 3.89 Å (Te–Te, the film's atom first); contacts within 1.17 times their covalent radii and 0.7 Å of both atoms' shortest: none", "structure": {"cell_A": [[4.26, 0.0, 0.0], [-2.13, 3.689, 0.0], [0.0, 0.0, 67.2]], "symbols": "Te Sb Te Ge Te Sb Te Te Sb Te Ge Te Sb Te Te Sb Te Sn Te Sb Te Te Sb Te Sn Te Sb Te", "substrate_atoms": 14, "positions_from_the_learned_potential_A": [[0.0, 2.46, 6.99], [2.14, 1.23, 8.69], [0.0, 0.0, 10.7], [-0.0, 2.46, 12.36], [2.13, 1.23, 14.05], [2.13, 3.69, 16.06], [-0.0, 2.46, 17.76], [2.13, 1.23, 20.71], [0.0, 0.0, 22.41], [0.0, 2.46, 24.42], [2.13, 1.23, 26.11], [4.26, 0.0, 27.77], [-0.0, 2.46, 29.78], [2.13, 1.23, 31.48], [-0.01, 2.45, 60.21], [2.12, 3.68, 58.51], [2.12, 1.21, 56.5], [-0.01, 2.44, 54.58], [2.12, 3.67, 52.66], [2.12, 1.21, 50.65], [-0.01, 2.44, 48.96], [2.12, 3.67, 45.8], [2.12, 1.21, 44.11], [-0.01, 2.44, 42.1], [2.12, 3.67, 40.18], [2.12, 1.21, 38.27], [-0.0, 2.45, 36.25], [2.12, 3.68, 34.55]], "relaxed_positions_A": [[0.0, 2.46, 6.99], [2.14, 1.23, 8.69], [0.0, 0.0, 10.7], [0.0, 2.46, 12.36], [2.13, 1.23, 14.05], [2.13, 3.69, 16.06], [0.0, 2.46, 17.76], [2.13, 1.23, 20.71], [0.0, 0.0, 22.41], [0.0, 2.46, 24.42], [2.13, 1.23, 26.11], [4.27, -0.01, 27.79], [-0.01, 2.47, 29.79], [2.14, 1.22, 31.5], [-0.0, 2.45, 60.19], [2.13, 3.68, 58.49], [2.13, 1.21, 56.48], [0.0, 2.44, 54.57], [2.13, 3.67, 52.65], [2.13, 1.21, 50.64], [-0.0, 2.44, 48.94], [2.13, 3.67, 45.79], [2.13, 1.21, 44.09], [0.0, 2.44, 42.08], [2.13, 3.67, 40.16], [2.12, 1.22, 38.25], [0.02, 2.43, 36.24], [2.11, 3.68, 34.54]], "largest_force_eV_per_A": 0.018}, "notes_on_the_results": {"warnings": ["Spin–orbit coupling may close or invert GeSb₂Te₄'s gap, so its edges may be out by a few tenths of an eV.", "Spin–orbit coupling may close or invert SnSb₂Te₄'s gap, so its edges may be out by a few tenths of an eV.", "The comparison with measurements had no search of the whole zone, and took every spin–orbit shift from r²SCAN, so it doesn't test how the edges of GeSb₂Te₄ and SnSb₂Te₄ are found here."]}, "run_times": ["structure search with the learned potential PET-MAD and D3 (28 atoms): 54 s on 16 vCPUs (AMD EPYC).", "r²SCAN+rVV10 potentials and edges of a bulk crystal in our DFT code, 2 runs (7 atoms): 6 to 18 s each on 16 vCPUs (AMD EPYC, Intel Xeon).", "HSE06 band edges of a bulk crystal in our DFT code, 2 runs (7 atoms): 11 to 31 s each on 16 vCPUs (AMD EPYC).", "r²SCAN+rVV10 relaxation of a slab in our DFT code, 3 runs (14 to 28 atoms): 16 to 29 s each on 16 vCPUs (AMD EPYC).", "r²SCAN+rVV10 single point of a slab in our DFT code, 3 runs (14 to 28 atoms): 9 to 26 s each on 16 vCPUs (AMD EPYC, Intel Xeon).", "HSE06 band edges of GeSb₂Te₄, at listed points and over the zone, in our DFT code (7 atoms): 35 s on 16 vCPUs (Intel Xeon).", "HSE06 band edges of GeSb₂Te₄ over the zone, without and with spin–orbit coupling, each started from r²SCAN, in our DFT code (7 atoms): 131 s on 16 vCPUs (Intel Xeon).", "HSE06 band edges of SnSb₂Te₄, at listed points and over the zone, in our DFT code (7 atoms): 21 s on 16 vCPUs (AMD EPYC).", "HSE06 band edges of SnSb₂Te₄ over the zone, without and with spin–orbit coupling, each started from r²SCAN, in our DFT code (7 atoms): 97 s on 16 vCPUs (Intel Xeon)."]}